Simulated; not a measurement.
{"material": "R3m InSe(0001) on Pm-3m CsAu(110)", "family": "junctions of semiconductors and insulators", "design": {"substrate": "CsAu", "film": "InSe R3m", "fit": 1}, "method": "One abrupt interface between two stoichiometric slabs in vacuum, at 0 K, with the film strained to the substrate. Indices are on the axes of each space group's standard setting. Each crystal was relaxed beforehand in r²SCAN+rVV10 in VASP. The learned potential PET-MAD ranked its faces and endings, and with D3 chose the arrangement, and but for magnetic metals and some other magnets set the film's thinning and inner displacements and each slab's far face, which DFT holds as they are. r²SCAN+rVV10 in our DFT code (PAW, 480 eV, dipole correction) relaxed up to 6 Å on each side of the interface, and the same atoms of each slab alone, for up to three pairs of endings. The values are those of the pair with the highest work of separation less the cost of its two cuts, which is the potential's less what the bare slabs gain in DFT. Band edges are those of the unstrained bulk crystals in HSE06, plus any spin–orbit shift from r²SCAN in VASP, lined up by the atoms' potentials in each slab's middle, and followed to the interface along any field there.", "check_against_measurements": {"summary": "The valence offsets were compared with published measurements on 103 pairs, whatever face was measured, and the conduction offsets on 40, many of them derived from measured gaps. They were 0.91 and 0.93 eV off (root mean square). Half of the valence offsets were within 0.38 eV, but 19 missed by over 1 eV, and the worst by 3.9 eV. Sorted afterwards, those with a face that is said to be made neutral by a partly filled plane, or with a warning of a field, did no better than predicting no change, and those with a gap of over 6 eV were about 1.2 eV off. The work and the dipole are unchecked. About a fifth of the library was added after this comparison: most of its magnets, ordered alloys and semimetals, every crystal of over 24 atoms, and those with Pr, Nd or a noble gas.", "properties": {"valence offset": {"bar": "missed, with a mean error in a change of 0.92 eV, against a bar of 0.35 and 1.76 for predicting no change", "least_change_taken_as_resolved": "0.95 eV"}, "conduction offset": {"bar": "missed, with a mean error in a change of 0.70 eV, against a bar of 0.35 and 1.42 for predicting no change", "least_change_taken_as_resolved": "0.95 eV"}}}, "known_limit": "Our DFT code often warns that a k-mesh, which is shifted off Γ, lacks the crystal's symmetry. For 107 bulk crystals with that warning, the HSE06 gaps were within 0.1 eV of VASP's. Its effect on the slabs is untested.", "warnings": ["Nothing tests how far the two crystals would react in time, or whether this interface could be grown. Other faces, endings or oxygen contents can give very different values."], "caution": "Some of these results are doubtful; see the notes after them.", "substrate": {"formula": "CsAu", "space_group": "Pm-3m", "lattice_lengths_A": [4.21, 4.21, 4.21], "face": "(110)", "cells_in_the_ending": 1, "outer_planes_before_relaxing": "CsAu, CsAu at 3.0 Å", "on_the_relaxed_bare_face": "each element's outermost atom lies at a depth of 0.0 Å for Cs and 0.2 Å for Au", "hse06_gap_eV": 1.07, "r2scan_rvv10_gap_without_spin_orbit_coupling_eV": 1.21, "spin_orbit_coupling_included": true, "bare_ionisation_energy_eV": 3.42, "bare_electron_affinity_eV": 2.35}, "film": {"formula": "InSe", "space_group": "R3m", "lattice_lengths_A": [4.022, 4.022, 25.297], "face": "(0001)", "cells_in_the_ending": 1, "outer_planes_before_relaxing": "Se, In at 1.3 Å", "on_the_relaxed_bare_face": "each element's outermost atom lies at a depth of 0.0 Å for Se and 1.2 Å for In", "note": "The lattice lengths are the unstrained crystal's, and the bare levels the strained film's.", "hse06_gap_eV": 1.12, "r2scan_rvv10_gap_without_spin_orbit_coupling_eV": 0.8, "spin_orbit_coupling_included": true, "bare_ionisation_energy_eV": 5.73, "bare_electron_affinity_eV": 4.61}, "fit": "10 cells of InSe(0001) on 6 of CsAu(110), with [10-10] along [1-11], in 150.4 Å² and 216 atoms; the film is strained by +4.7% and +2.5% in the plane and −2.6% along its normal", "values": {"valence_offset_eV": -1.43, "conduction_offset_eV": -1.38, "work_of_separation_J_per_m2": 0.28, "shortest_distance_across_A": 3.32, "interface_dipole_eV": 0.88, "alignment": "a broken gap (type III), with the lower conduction edge in InSe and the higher valence edge in CsAu"}, "standard_errors": {"valence_offset_eV": 0.2, "conduction_offset_eV": 0.2, "interface_dipole_eV": 0.2}, "definitions": {"valence_offset_eV": "The film's valence edge less the substrate's.", "conduction_offset_eV": "The film's conduction edge less the substrate's.", "work_of_separation_J_per_m2": "The energy to part the interface into two relaxed slabs, with the film still strained.", "shortest_distance_across_A": "The shortest distance between an atom of the substrate and one of the film.", "interface_dipole_eV": "How far joining raises the film's levels against the substrate's, from where a common vacuum level puts them.", "standard_errors": "Rough allowances for tied endings, a field in a slab, charge in r²SCAN's bands or a semimetal's gap on the k-mesh. They aren't statistical, and leave out the method's own error."}, "search": ["the learned potential PET-MAD, with D3's dispersion, relaxed 32 placings, and has a work of separation of 0.40 J/m² for this one", "CsAu ends, before relaxing and in one cell of its face, in CsAu, CsAu at 3.0 Å", "InSe ends, before relaxing and in one cell of its face, in Se, In at 1.3 Å"], "other_endings": [], "bonding": "shortest distance across 3.32 Å (Se–Au, the film's atom first); contacts within 1.17 times their covalent radii and 0.7 Å of both atoms' shortest: Se–Cs 6.6 per nm² at 3.58–4.11 Å, In–Cs 0.7 per nm² at 4.45 Å", "structure": {"cell_A": [[4.21, 5.953, 0.0], [-16.839, 11.907, 0.0], [0.0, 0.0, 60.48]], "symbols": "Cs Au Cs Au Cs Au Cs Au Cs Au Cs Au Cs Au Cs Au Cs Au Cs Au Cs Au Cs Au Cs Au Cs Au Cs Au Cs Au Cs Au Cs Au Cs Au Cs Au Cs Au Cs Au Cs Au Cs Au Cs Au Cs Au Cs Au Cs Au Cs Au Cs Au Cs Au Cs Au Cs Au Cs Au Cs Au Cs Au Cs Au Cs Au Cs Au Cs Au Cs Au Cs Au Cs Au Cs Au Cs Au Cs Au Cs Au Cs Au Se In In Se Se In In Se Se In In Se Se In In Se Se In In Se Se In In Se Se In In Se Se In In Se Se In In Se Se In In Se Se In In Se Se In In Se Se In In Se Se In In Se Se In In Se Se In In Se Se In In Se Se In In Se Se In In Se Se In In Se Se In In Se Se In In Se Se In In Se Se In In Se Se In In Se Se In In Se Se In In Se Se In In Se Se In In Se Se In In Se", "substrate_atoms": 96, "positions_from_the_learned_potential_A": [[-12.63, 14.88, 7.35], [-10.53, 11.91, 7.53], [-12.63, 11.91, 10.4], [-10.53, 14.89, 10.31], [-12.63, 14.88, 13.32], [-10.52, 11.91, 13.32], [-12.63, 11.91, 16.3], [-10.52, 14.88, 16.3], [-12.63, 14.88, 19.28], [-10.52, 11.91, 19.28], [-12.63, 11.91, 22.25], [-10.52, 14.88, 22.25], [-12.59, 14.9, 25.28], [-10.49, 11.89, 25.18], [-12.56, 12.06, 28.23], [-10.37, 14.92, 28.08], [-8.42, 8.93, 7.35], [-6.32, 5.95, 7.53], [-8.42, 5.95, 10.4], [-6.32, 8.93, 10.31], [-8.42, 8.93, 13.32], [-6.31, 5.95, 13.32], [-8.42, 5.95, 16.3], [-6.31, 8.93, 16.3], [-8.42, 8.93, 19.28], [-6.31, 5.95, 19.28], [-8.42, 5.95, 22.25], [-6.31, 8.93, 22.25], [-8.4, 8.89, 25.26], [-6.3, 5.94, 25.24], [-8.45, 6.02, 28.38], [-6.26, 8.87, 28.06], [-12.63, 8.93, 7.35], [-6.32, 11.91, 7.53], [-8.42, 11.91, 10.4], [-10.53, 8.93, 10.31], [-12.63, 8.93, 13.32], [-6.31, 11.91, 13.32], [-8.42, 11.91, 16.3], [-10.52, 8.93, 16.3], [-12.63, 8.93, 19.28], [-6.31, 11.91, 19.28], [-8.42, 11.91, 22.25], [-10.52, 8.93, 22.25], [-12.64, 8.95, 25.22], [-6.32, 11.91, 25.17], [-8.32, 11.82, 28.24], [-10.6, 8.99, 28.0], [-4.21, 8.93, 7.35], [-2.11, 5.95, 7.53], [-4.21, 5.95, 10.4], [-2.11, 8.93, 10.31], [-4.21, 8.93, 13.32], [-2.1, 5.95, 13.32], [-4.21, 5.95, 16.3], [-2.1, 8.93, 16.3], [-4.21, 8.93, 19.28], [-2.1, 5.95, 19.28], [-4.21, 5.95, 22.25], [-2.1, 8.93, 22.25], [-4.22, 8.94, 25.24], [-2.12, 5.99, 25.16], [-4.15, 5.95, 28.4], [-2.12, 9.05, 28.02], [0.0, 2.98, 7.35], [-14.74, 11.91, 7.53], [-0.0, 0.0, 10.4], [2.1, 2.98, 10.31], [0.0, 2.98, 13.32], [-14.73, 11.91, 13.32], [0.0, 0.0, 16.3], [2.1, 2.98, 16.3], [0.0, 2.98, 19.28], [-14.73, 11.91, 19.28], [0.0, 0.0, 22.25], [2.1, 2.98, 22.25], [-0.03, 2.96, 25.22], [-14.74, 11.94, 25.19], [-12.65, 17.73, 28.3], [2.01, 2.95, 28.02], [-4.21, 2.98, 7.35], [2.1, 5.95, 7.53], [-0.0, 5.95, 10.4], [-2.11, 2.98, 10.31], [-4.21, 2.98, 13.32], [2.1, 5.95, 13.32], [0.0, 5.95, 16.3], [-2.1, 2.98, 16.3], [-4.21, 2.98, 19.28], [2.1, 5.95, 19.28], [0.0, 5.95, 22.25], [-2.1, 2.98, 22.25], [-4.18, 3.01, 25.25], [2.1, 5.93, 25.18], [-0.08, 6.02, 28.17], [-2.04, 2.91, 28.05], [-1.56, 5.81, 53.13], [-0.59, 3.61, 51.94], [-0.59, 3.61, 49.14], [-5.36, 4.02, 47.95], [-0.59, 3.61, 44.91], [-2.98, 3.8, 43.72], [-2.98, 3.81, 40.92], [-0.58, 3.62, 39.73], [-2.97, 3.81, 36.69], [-2.0, 1.62, 35.52], [1.84, 3.37, 32.7], [-2.98, 3.82, 31.45], [-4.93, 8.19, 53.13], [-3.96, 5.99, 51.94], [-3.96, 5.99, 49.14], [-8.72, 6.4, 47.95], [-3.95, 5.99, 44.91], [-6.35, 6.18, 43.72], [-6.35, 6.19, 40.92], [-3.95, 6.01, 39.73], [-6.34, 6.19, 36.69], [-5.37, 3.99, 35.51], [-1.61, 5.77, 32.74], [-6.34, 6.18, 31.5], [-5.35, 4.02, 53.13], [-0.17, 7.78, 51.94], [-0.17, 7.78, 49.14], [-4.93, 8.19, 47.95], [-0.17, 7.78, 44.91], [-2.56, 7.97, 43.72], [-2.56, 7.98, 40.92], [-0.16, 7.79, 39.73], [-2.55, 7.98, 36.69], [-1.58, 5.78, 35.54], [-1.99, 1.65, 32.71], [-2.55, 7.94, 31.45], [-8.3, 10.57, 53.13], [-7.32, 8.37, 51.94], [-7.33, 8.37, 49.14], [-12.09, 8.78, 47.95], [-7.32, 8.38, 44.91], [-9.72, 8.56, 43.72], [-9.72, 8.57, 40.92], [-7.32, 8.39, 39.73], [-9.71, 8.57, 36.69], [-8.73, 6.38, 35.54], [-4.94, 8.17, 32.68], [-9.68, 8.55, 31.43], [-8.72, 6.4, 53.13], [-3.54, 10.16, 51.94], [-3.54, 10.16, 49.14], [-8.3, 10.57, 47.95], [-3.53, 10.16, 44.91], [-5.93, 10.35, 43.72], [-5.93, 10.36, 40.92], [-3.53, 10.17, 39.73], [-5.92, 10.36, 36.69], [-4.94, 8.17, 35.51], [-5.36, 3.95, 32.69], [-5.91, 10.38, 31.46], [-11.67, 12.95, 53.13], [-10.69, 10.75, 51.94], [-10.7, 10.76, 49.14], [-15.46, 11.16, 47.95], [-10.69, 10.76, 44.91], [-13.08, 10.94, 43.72], [-13.08, 10.95, 40.92], [-10.69, 10.77, 39.73], [-13.08, 10.96, 36.69], [-12.1, 8.76, 35.51], [-8.31, 10.51, 32.71], [-13.08, 10.94, 31.54], [-12.09, 8.78, 53.13], [-6.9, 12.54, 51.94], [-6.91, 12.54, 49.14], [-11.67, 12.95, 47.95], [-6.9, 12.54, 44.91], [-9.3, 12.73, 43.72], [-9.29, 12.74, 40.92], [-6.9, 12.55, 39.73], [-9.29, 12.74, 36.69], [-8.32, 10.54, 35.52], [-8.75, 6.39, 32.73], [-9.3, 12.72, 31.53], [1.81, 3.42, 53.13], [-14.06, 13.14, 51.94], [-14.07, 13.14, 49.14], [-1.99, 1.64, 47.95], [-14.06, 13.14, 44.91], [0.39, 1.42, 43.72], [0.39, 1.43, 40.92], [-14.06, 13.15, 39.73], [0.4, 1.43, 36.69], [-15.47, 11.14, 35.53], [-11.71, 12.95, 32.73], [0.41, 1.42, 31.51], [-15.45, 11.16, 53.13], [-10.27, 14.92, 51.94], [-10.28, 14.92, 49.14], [1.8, 3.43, 47.95], [-10.27, 14.93, 44.91], [-12.66, 15.11, 43.72], [-12.66, 15.12, 40.92], [-10.27, 14.94, 39.73], [-12.65, 15.12, 36.69], [-11.69, 12.93, 35.53], [-12.05, 8.74, 32.69], [-12.65, 15.11, 31.41], [-1.98, 1.64, 53.13], [3.2, 5.4, 51.94], [3.19, 5.4, 49.14], [-1.57, 5.81, 47.95], [3.2, 5.4, 44.91], [0.81, 5.59, 43.72], [0.81, 5.6, 40.92], [3.2, 5.41, 39.73], [0.82, 5.6, 36.69], [1.79, 3.4, 35.51], [-15.5, 11.1, 32.72], [0.83, 5.59, 31.56]], "relaxed_positions_A": [[-12.63, 14.88, 7.35], [-10.53, 11.91, 7.53], [-12.63, 11.91, 10.4], [-10.53, 14.89, 10.31], [-12.63, 14.88, 13.32], [-10.52, 11.91, 13.32], [-12.63, 11.91, 16.3], [-10.52, 14.88, 16.3], [-12.63, 14.88, 19.28], [-10.52, 11.91, 19.28], [-12.63, 11.91, 22.25], [-10.52, 14.88, 22.25], [-12.61, 14.89, 25.27], [-10.5, 11.9, 25.21], [-12.57, 12.08, 28.14], [-10.31, 14.94, 28.3], [-8.42, 8.93, 7.35], [-6.32, 5.95, 7.53], [-8.42, 5.95, 10.4], [-6.32, 8.93, 10.31], [-8.42, 8.93, 13.32], [-6.31, 5.95, 13.32], [-8.42, 5.95, 16.3], [-6.31, 8.93, 16.3], [-8.42, 8.93, 19.28], [-6.31, 5.95, 19.28], [-8.42, 5.95, 22.25], [-6.31, 8.93, 22.25], [-8.41, 8.91, 25.25], [-6.3, 5.95, 25.31], [-8.45, 6.01, 28.25], [-6.26, 8.88, 28.25], [-12.63, 8.93, 7.35], [-6.32, 11.91, 7.53], [-8.42, 11.91, 10.4], [-10.53, 8.93, 10.31], [-12.63, 8.93, 13.32], [-6.31, 11.91, 13.32], [-8.42, 11.91, 16.3], [-10.52, 8.93, 16.3], [-12.63, 8.93, 19.28], [-6.31, 11.91, 19.28], [-8.42, 11.91, 22.25], [-10.52, 8.93, 22.25], [-12.64, 8.95, 25.22], [-6.3, 11.91, 25.22], [-8.38, 11.82, 28.13], [-10.67, 8.96, 28.21], [-4.21, 8.93, 7.35], [-2.11, 5.95, 7.53], [-4.21, 5.95, 10.4], [-2.11, 8.93, 10.31], [-4.21, 8.93, 13.32], [-2.1, 5.95, 13.32], [-4.21, 5.95, 16.3], [-2.1, 8.93, 16.3], [-4.21, 8.93, 19.28], [-2.1, 5.95, 19.28], [-4.21, 5.95, 22.25], [-2.1, 8.93, 22.25], [-4.21, 8.94, 25.24], [-2.14, 5.97, 25.21], [-4.16, 5.95, 28.27], [-2.12, 9.03, 28.21], [0.0, 2.98, 7.35], [-14.74, 11.91, 7.53], [-0.0, 0.0, 10.4], [2.1, 2.98, 10.31], [0.0, 2.98, 13.32], [-14.73, 11.91, 13.32], [0.0, 0.0, 16.3], [2.1, 2.98, 16.3], [0.0, 2.98, 19.28], [-14.73, 11.91, 19.28], [0.0, 0.0, 22.25], [2.1, 2.98, 22.25], [-0.01, 2.97, 25.23], [-14.74, 11.93, 25.25], [-12.65, 17.72, 28.2], [1.95, 2.95, 28.27], [-4.21, 2.98, 7.35], [2.1, 5.95, 7.53], [-0.0, 5.95, 10.4], [-2.11, 2.98, 10.31], [-4.21, 2.98, 13.32], [2.1, 5.95, 13.32], [0.0, 5.95, 16.3], [-2.1, 2.98, 16.3], [-4.21, 2.98, 19.28], [2.1, 5.95, 19.28], [0.0, 5.95, 22.25], [-2.1, 2.98, 22.25], [-4.2, 3.0, 25.24], [2.12, 5.95, 25.22], [-0.04, 6.02, 28.08], [-2.01, 2.93, 28.24], [-1.56, 5.8, 53.06], [-0.58, 3.6, 51.87], [-0.59, 3.6, 49.07], [-5.35, 4.01, 47.88], [-0.58, 3.6, 44.83], [-2.98, 3.79, 43.65], [-2.98, 3.8, 40.85], [-0.58, 3.61, 39.66], [-2.97, 3.8, 36.62], [-2.0, 1.62, 35.44], [1.84, 3.37, 32.62], [-2.97, 3.81, 31.39], [-4.93, 8.18, 53.06], [-3.95, 5.98, 51.87], [-3.96, 5.98, 49.07], [-8.72, 6.39, 47.88], [-3.95, 5.99, 44.83], [-6.34, 6.17, 43.65], [-6.34, 6.18, 40.85], [-3.95, 6.0, 39.66], [-6.34, 6.18, 36.62], [-5.37, 3.98, 35.42], [-1.63, 5.78, 32.66], [-6.35, 6.18, 31.47], [-5.35, 4.01, 53.06], [-0.16, 7.77, 51.87], [-0.17, 7.77, 49.07], [-4.93, 8.18, 47.88], [-0.16, 7.77, 44.83], [-2.56, 7.96, 43.65], [-2.55, 7.97, 40.85], [-0.16, 7.78, 39.66], [-2.55, 7.97, 36.62], [-1.57, 5.77, 35.45], [-1.99, 1.64, 32.64], [-2.54, 7.96, 31.38], [-8.29, 10.56, 53.06], [-7.32, 8.36, 51.87], [-7.33, 8.36, 49.07], [-12.09, 8.77, 47.88], [-7.32, 8.37, 44.83], [-9.71, 8.55, 43.65], [-9.71, 8.56, 40.85], [-7.32, 8.38, 39.66], [-9.7, 8.56, 36.62], [-8.73, 6.37, 35.45], [-4.92, 8.17, 32.61], [-9.69, 8.56, 31.36], [-8.71, 6.39, 53.06], [-3.53, 10.15, 51.87], [-3.54, 10.15, 49.07], [-8.3, 10.56, 47.88], [-3.53, 10.15, 44.83], [-5.92, 10.34, 43.65], [-5.92, 10.35, 40.85], [-3.53, 10.16, 39.66], [-5.91, 10.35, 36.62], [-4.94, 8.16, 35.42], [-5.35, 3.97, 32.61], [-5.92, 10.38, 31.42], [-11.66, 12.94, 53.06], [-10.69, 10.74, 51.87], [-10.69, 10.75, 49.07], [-15.45, 11.16, 47.88], [-10.69, 10.75, 44.83], [-13.08, 10.93, 43.65], [-13.08, 10.94, 40.85], [-10.68, 10.76, 39.66], [-13.07, 10.95, 36.62], [-12.09, 8.75, 35.43], [-8.31, 10.5, 32.65], [-13.08, 10.95, 31.51], [-12.08, 8.77, 53.06], [-6.9, 12.53, 51.87], [-6.9, 12.53, 49.07], [-11.67, 12.94, 47.88], [-6.9, 12.53, 44.83], [-9.29, 12.72, 43.65], [-9.29, 12.73, 40.85], [-6.89, 12.54, 39.66], [-9.28, 12.73, 36.62], [-8.31, 10.53, 35.44], [-8.77, 6.4, 32.67], [-9.3, 12.72, 31.5], [1.81, 3.41, 53.06], [-14.06, 13.13, 51.87], [-14.06, 13.13, 49.07], [-1.98, 1.63, 47.88], [-14.05, 13.13, 44.83], [0.39, 1.41, 43.65], [0.39, 1.42, 40.85], [-14.05, 13.14, 39.66], [0.4, 1.42, 36.62], [-15.47, 11.13, 35.45], [-11.7, 12.95, 32.66], [0.4, 1.42, 31.47], [-15.45, 11.15, 53.06], [-10.27, 14.91, 51.87], [-10.27, 14.91, 49.07], [1.81, 3.42, 47.88], [-10.26, 14.92, 44.83], [-12.66, 15.1, 43.65], [-12.66, 15.11, 40.85], [-10.26, 14.93, 39.66], [-12.65, 15.11, 36.62], [-11.68, 12.93, 35.45], [-12.05, 8.74, 32.62], [-12.64, 15.11, 31.37], [-1.98, 1.63, 53.06], [3.2, 5.39, 51.87], [3.2, 5.39, 49.07], [-1.56, 5.8, 47.88], [3.21, 5.39, 44.83], [0.81, 5.58, 43.65], [0.81, 5.59, 40.85], [3.21, 5.4, 39.66], [0.82, 5.59, 36.62], [1.8, 3.39, 35.42], [-15.5, 11.1, 32.66], [0.81, 5.59, 31.54]], "largest_force_eV_per_A": 0.026}, "notes_on_the_results": {"warnings": ["In r²SCAN's narrower gaps the two crystals' bands overlap, so charge that passes between them may make the offsets too small."]}, "run_times": ["structure search with the learned potential PET-MAD and D3 (216 atoms): 216 s on 16 vCPUs (AMD EPYC).", "r²SCAN+rVV10 potentials and edges of a bulk crystal in our DFT code, 2 runs (2 to 4 atoms): 4 to 8 s each on 16 vCPUs (AMD EPYC, Intel Xeon).", "HSE06 band edges of a bulk crystal in our DFT code, 2 runs (2 to 4 atoms): 5 to 13 s each on 16 vCPUs (AMD EPYC).", "r²SCAN+rVV10 relaxation of a slab in our DFT code, 3 runs (96 to 216 atoms): 39 to 2,015 s each on 16 vCPUs (AMD EPYC, Intel Xeon).", "r²SCAN+rVV10 single point of a slab in our DFT code (216 atoms): 953 s on 60 vCPUs (Intel Xeon).", "r²SCAN+rVV10 single point of a slab in our DFT code, 2 runs (96 to 120 atoms): 201 to 293 s each on 16 vCPUs (Intel Xeon)."]}